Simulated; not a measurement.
{"formula": "Sr11Ru4O24", "space_group": "I4_1/a", "property": "magnetic ground state among collinear orders", "method": {"name": "r²SCAN", "program": "dft", "known_error": "On insulators without a U in our tests, it told rightly whether a magnet has a net moment or is an antiferromagnet in 124 of 135, missed measured ordered moments by 0.4 μB on average, and gave an order to 9 of 22 that really have none. Its competing phases and elements may have used one too. Put on one zero, their energies agreed within 0.13 meV per atom in nine of ten, but about one magnetic run in fifty ended in another state."}, "notes": ["The moments are spins alone, and a site's is that within a sphere whose radius is about 0.4 of its atom's shortest bond. That holds only a third to three quarters of a 4d or 5d ion's spin.", "A label such as Ru1 counts that element's sites, in the structure's order."], "caution": "Some of these results are doubtful; see the notes after them.", "values": {"magnetic_order": "antiferromagnetic", "kind_of_order_is_decided_in_this_method": false, "net_moment_μB_per_formula_unit": 0.0, "site_moments_μB": {"Ru1": [0.98, -0.98, 0.95, -0.95], "Ru2": [0.52, -0.52], "O1": [0.07, -0.07], "O3": [0.07, -0.07], "O4": [0.07, -0.07], "O5": [0.05, -0.05], "O6": [0.1, -0.1]}, "list_of_orders": [{"order": "the ground state's order (spins opposed in half of the Ru1–Ru1 pairs at 5.73 Å and half of the Ru1–Ru2 pairs at 5.83 Å)", "energy_meV_per_magnetic_atom": -2.4}, {"order": "spins opposed in half of the Ru1–Ru1 pairs at 5.73 Å and 3/4 of the Ru1–Ru2 pairs at 5.83 Å", "energy_meV_per_magnetic_atom": -1.1}, {"order": "spins opposed in half of the Ru1–Ru1 pairs at 5.73 Å and 1/4 of the Ru1–Ru2 pairs at 5.83 Å", "energy_meV_per_magnetic_atom": -0.7}, {"order": "parallel spins", "energy_meV_per_magnetic_atom": 0}, {"order": "spins opposed in all of the Ru1–Ru1 pairs at 5.73 Å and all of the Ru1–Ru2 pairs at 5.83 Å", "energy_meV_per_magnetic_atom": 5.2}]}, "structure": {"origin_choice": 2, "cell": {"a": 11.669, "c": 15.93}, "sites": [["Sr", "4a", 0, 0.25, 0.125], ["Sr", "8e", 0, 0.25, 0.3616], ["Sr", "16f", 0.0252, 0.0378, 0.7183], ["Sr", "16f", 0.204, 0.0124, 0.1376], ["Ru", "8c", 0, 0, 0], ["Ru", "8d", 0, 0, 0.5], ["O", "16f", 0.0135, 0.4765, 0.1181], ["O", "16f", 0.0767, 0.4225, 0.5851], ["O", "16f", 0.096, 0.1271, 0.4766], ["O", "16f", 0.1047, 0.4377, 0.4213], ["O", "16f", 0.1142, 0.1132, 0.9975], ["O", "16f", 0.1212, 0.3827, 0.9812]], "relaxed_in": "r²SCAN", "starting_structure": "a guess, made by putting other elements into another crystal's structure, and relaxing or resizing it with learned potentials"}, "ground_state": {"method": "r²SCAN", "program": "dft", "energy_above_hull_meV_per_atom": 8}, "notes_on_the_results": {"notes": ["By their coarse meshes of k-points, the list's energies can be several meV off.", "The magnetic order is undecided, since the lowest states are too close to rank with confidence. One of them has a net moment of 1.0 μB per formula unit, and the values are for another. Spins are opposed in half of the Ru1–Ru1 pairs at 5.73 Å and in half of the Ru1–Ru2 pairs at 5.73 Å.", "This is the lowest state found from 40 collinear starts. The list's distances and energies, per Ru, are from rougher runs with fewer k-points, on the structure relaxed from parallel spins. With the full k-points, and relaxed only where that promised a gain, this state lies 2.4 meV per Ru below parallel spins. Relaxing this order promised next to no gain, so its structure is the one to which the parallel start relaxed. The list leaves out further states, from −0.6 up.", "Without a U, the gap in r²SCAN of a compound with moments on an open d shell can be several times too narrow.", "The ground state leaves out spin–orbit coupling, which is strong on Ru, and can change or remove the moments, and with them the order and any gap."]}}